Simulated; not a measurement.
{"property": "energy of slip along a plane", "host": "InAs", "host_structure": "zinc-blende", "slip": "slip by 1/6[1 1 -2] on (1 1 1), in the glide set", "condition": "−3% of normal strain", "series": ["The slip by 1/6[1 1 -2] on (1 1 1), in the glide set in zinc-blende InAs, by normal strain"], "definition": "It's the generalised stacking-fault energy: the excess over the perfect crystal, for each unit of area, as the crystal above a plane slips on that below. Its highest value is the unstable fault energy, and isn't a dislocation's Peierls barrier. On the straight path the atoms and the cell relax only along the normal. No atom relaxes along the vector, and the plane keeps its smallest cell, so a lower route may exist. The strain lies along the normal, with the plane's lattice held. Every functional's energy is at r²SCAN's constant normal stress, and counts the work done against that, which is most of the strain's effect, so their agreement on it says little.", "method": "r²SCAN, with plane waves and PAW, in a leaning periodic cell of 12 atoms with no vacuum, and one slip plane in its 21 Å. The learned potential PET-MAD mapped 99 shifts, up to 0.9 Å to either side of the straight path, in the unstrained neutral crystal. It found no route over 4% lower, and r²SCAN's top fell by under 2% when it was shaken and freed sideways. The plane waves faded out smoothly about a cutoff of 390 eV, with Gaussian smearing of 0.05 eV, and energies are taken to zero width. It was relaxed on 6×6×1 k-points, and its energy is on 11×11×1. The DFT code's search for lower electronic states ran on each final structure, and included magnetic ones. HSE06, PBEsol and LDA repeated the highest points and the end as single points on r²SCAN's structures, at 300, 300 and 300 eV. The structures were scaled by 0.996 for PBEsol and 0.986 for LDA, which brings the pure host to that functional's own volume. HSE06 took the coarser mesh, and its energies add r²SCAN's change from that to the finer one. There is no spin–orbit coupling, and no vibration or temperature. Neighbours are listed out to 3.23 Å, or to 1.22 times the nearest one's distance if that is more.", "known_errors": "The energy of slip hasn't been checked against measurements. Cells half as long again moved six curves' tops by 0.3% on average. A search on a wider grid, with about four times the points, found no lower unbroken path for any of 20 curves drawn at random. The effect of strain or of carriers hasn't been checked against measurements.", "doubts": ["Some of these results are doubtful; see the notes after them."], "geometry_r2SCAN": {"vector_in_the_printed_cells_ang": [2.16, 1.247, 0.0], "its_length_ang": 2.494, "gap_between_the_atomic_planes_ang": 0.817}, "straight_path": {"highest_energy_mJ_per_m2": {"r2SCAN": 1151, "HSE06": 1159, "PBEsol": 1147, "LDA": 1210}, "agreement": "The methods agree on the sign. They span 63, or 5% of their mean size.", "its_share_of_the_vector": 0.5, "steepest_slope_r2SCAN_GPa": 14.95, "curve_r2SCAN": {"share_of_the_vector": [0.1, 0.2, 0.3, 0.4, 0.5, 0.6, 0.7, 0.8, 0.9, 1.0], "energy_mJ_per_m2": [186, 546, 871, 1079, 1151, 1087, 888, 571, 220, 42.0], "restoring_stress_GPa": [12.84, 14.66, 10.97, 5.65, 0.17, -5.3, -10.62, -14.31, -12.53, 0.0], "expansion_along_the_normal_ang": [0.05, 0.14, 0.23, 0.3, 0.32, 0.3, 0.24, 0.16, 0.07, 0.03], "gap_on_the_mesh_eV": [0.97, 0.55, 0.26, 0.11, 0.08, 0.16, 0.31, 0.57, 0.9, 0.97], "shortest_distance_across_the_plane_ang": ["As–In 2.54", "As–In 2.49", "As–In 2.48", "As–In 2.47", "As–In 2.47", "As–In 2.47", "As–In 2.48", "As–In 2.49", "As–In 2.54", "As–In 2.63"]}, "at_the_highest_point_r2SCAN": {"on_the_coarser_mesh_mJ_per_m2": 1151, "nearest_inequivalent_atoms": [{"element": "As", "height_ang": -3.99, "neighbours_ang": "1 In at 2.599, 3 In at 2.624", "bader_charge_e": -0.83}, {"element": "In", "height_ang": -3.17, "neighbours_ang": "1 As at 2.569, 3 As at 2.624", "bader_charge_e": 0.88}, {"element": "As", "height_ang": -0.6, "neighbours_ang": "2 In at 2.470, 1 In at 2.569", "bader_charge_e": -0.88}, {"element": "In", "height_ang": 0.6, "neighbours_ang": "2 As at 2.470, 1 As at 2.577", "bader_charge_e": 0.83}, {"element": "As", "height_ang": 3.18, "neighbours_ang": "1 In at 2.577, 3 In at 2.625", "bader_charge_e": -0.84}, {"element": "In", "height_ang": 3.99, "neighbours_ang": "1 As at 2.598, 3 As at 2.625", "bader_charge_e": 0.86}], "cell_ang": [[4.32, 0.0, 0.0], [2.16, 3.741, 0.0], [1.08, 0.624, 20.843]], "atoms_ang": ["In 2.160 1.247 0.371", "As 2.160 1.247 2.968", "In 4.320 2.494 3.793", "As 4.320 2.494 6.391", "In 6.480 3.741 7.208", "As 6.480 3.741 9.777", "In 3.240 1.871 10.976", "As 3.240 1.871 13.553", "In 5.400 3.118 14.370", "As 5.400 3.118 16.968", "In 1.080 0.624 17.793", "As 1.080 0.624 20.390"]}}, "energy_at_the_straight_path's_end_mJ_per_m2": {"r2SCAN": 42.0, "PBEsol": 42.6, "LDA": 46.3}, "perfect_crystal_r2SCAN": {"space_group": "F-43m (216)", "unstrained_cell_to_which_the_indices_refer": {"a_ang": 6.109, "b_ang": 6.109, "c_ang": 6.109, "alpha": 90.0, "beta": 90.0, "gamma": 90.0}, "bulk_modulus_at_fixed_shape_and_sites_GPa": 57, "unstrained_gap_eV": 0.09, "stress_xx_yy_zz_GPa_tension_positive": [-1.1, -1.1, -3.5], "atoms": [{"element": "In", "neighbours_ang": "1 As at 2.604, 3 As at 2.624", "bader_charge_e": 0.85}, {"element": "As", "neighbours_ang": "1 In at 2.604, 3 In at 2.624", "bader_charge_e": -0.85}]}, "notes_on_the_results": {"doubts": ["In HSE06 the DFT code warned of gap_may_close. That is a numerical caution on a cell with little or no gap, and not a finding."]}, "run_times": ["r²SCAN relaxation of the perfect crystal, in the DFT code (2 atoms): 10 s on 8 vCPUs (AMD EPYC).", "a search of paths of slip on the learned potential PET-MAD (8 atoms): 16 s on 16 vCPUs (AMD EPYC).", "r²SCAN single points of the perfect crystal, in the DFT code (12 atoms): 23 s on 8 vCPUs (AMD EPYC).", "r²SCAN relaxations and single points along a slip, in the DFT code, 2 runs (12 atoms): 44 to 383 s each on 16 vCPUs (AMD EPYC, Intel Xeon).", "HSE06 single points on r²SCAN's structures, in the DFT code (12 atoms): 97 s on 16 vCPUs (AMD EPYC).", "PBEsol search for the perfect crystal's volume, in the DFT code (2 atoms): 4 s on 8 vCPUs (AMD EPYC).", "PBEsol single points on r²SCAN's structures, in the DFT code (12 atoms): 51 s on 16 vCPUs (Intel Xeon).", "LDA search for the perfect crystal's volume, in the DFT code (2 atoms): 4 s on 8 vCPUs (AMD EPYC).", "LDA single points on r²SCAN's structures, in the DFT code (12 atoms): 138 s on 16 vCPUs (Intel Xeon)."]}